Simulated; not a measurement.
{"formula": "RbAlTiO4", "space_group": "Pna2_1", "property": "band gap", "method": {"name": "HSE06, without phonons or spin–orbit coupling, but for the values that name the coupling", "program": "dft"}, "notes": ["Coordinates of k are in the reciprocal axes of the conventional cell."], "structure": {"cell": {"a": 8.823, "b": 9.625, "c": 5.619}, "sites": [["Rb", "4a", -0.0015, 0.2128, 0], ["Al", "4a", 0.2002, 0.5822, 0.0265], ["Ti", "4a", 0.1994, 0.4209, 0.5266], ["O", "4a", 0.0024, 0.5712, 0.0187], ["O", "4a", 0.227, 0.9608, 0.7318], ["O", "4a", 0.2287, 0.0475, 0.2406], ["O", "4a", 0.2467, 0.749, 0.1266]], "relaxed_in": "r²SCAN", "starting_structure": "a guess, made by putting other elements into another crystal's structure, and relaxing or resizing it with learned potentials"}, "values": {"band_gap_eV": 6.15, "gap_type": "direct", "valence_top_at": "Γ", "conduction_bottom_at": "Γ", "least_direct_gap_eV": 6.15, "band_gap_with_spin_orbit_eV": 6.15}, "ground_state": {"method": "r²SCAN", "program": "dft", "energy_above_hull_meV_per_atom": 5, "band_gap_eV": 5.16, "magnetic_order": "none"}, "notes_on_the_results": {"notes": ["The valence bands are as high at a point near k = (0, 0, 0.2), to within 0.01 eV.", "Spin–orbit coupling doesn't change the gap in r²SCAN on this structure, and so is taken not to change HSE06's.", "The remaining notes are on the crystal's structure and ground state.", "The crystal lies 5 meV per atom above another structure of this formula, one from our own calculations in space group P6_3."], "on_the_method": {"known_error": "In our tests on 35 oxides of early transition metals to which it gave over 4 eV, HSE06's gap was always wider than the measured one, mostly an edge of absorption, by 1.0 eV on average."}}, "run_times": {"this_property": ["HSE06 single point with band energies (28 atoms, 18 k-points, bands at 7 k-points): 22 s on 16 vCPUs (AMD EPYC).", "r²SCAN+SOC single point with band energies (28 atoms, 24 k-points, with a search for the band edges over many further k-points): 4.5 min on 16 vCPUs (Intel Xeon).", "Together these used 77 vCPU-minutes.", "Of these, the runs added for a study of the band edges with spin–orbit coupling (methods run: r²SCAN+SOC) used 71 vCPU-minutes.", "A calculation may also rest on runs that weren't added for it."]}}